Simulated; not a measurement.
{"series": "Zn in silicides, between the sites", "what_changes": "the host", "about": "These values are gathered from the members' own records, and the series may have further members that aren't given here. A pair of members is compared in the methods that have both. The methods disagree on it if two put it in opposite orders, each by more than any stated margin, and it's otherwise too close to tell if one is within that margin. Signs are counted likewise. A percentage is null where the mean size is within the margin. Agreement between methods doesn't show that they're right.", "quantities": [{"quantity": "the solution energy from the guest's element, in eV", "methods_and_checks": [{"for": ["C49 TiSi₂", "TiSi", "TiSi₂", "Ti₅Si₃", "CoSi₂", "NiSi", "NiSi₂", "Ni₂Si", "Ni₃Si", "ZrSi₂", "NbSi₂", "MoSi₂", "Mo₃Si", "CsCl-type RuSi", "RhSi", "Pd₂Si", "TaSi₂", "IrSi"], "about": "Calculated in the DFT code at 0 K, at r²SCAN's structures, which began from a learned potential's search. The other methods are single points. These solution energies haven't been checked against measurements."}, {"for": ["VSi₂", "CoSi"], "about": "The other methods are single points. These solution energies haven't been checked against measurements."}], "members": [{"member": "C49 TiSi₂", "r²SCAN": 3.58, "PBEsol": 3.64, "RPBE": 3.55, "optB86b-vdW": 3.57}, {"member": "TiSi", "r²SCAN": 3.77, "PBEsol": 3.63, "RPBE": 3.71, "optB86b-vdW": 3.65}, {"member": "TiSi₂", "r²SCAN": 2.7, "PBEsol": 2.85, "RPBE": 2.84, "optB86b-vdW": 2.73}, {"member": "Ti₅Si₃", "r²SCAN": 1.3, "PBEsol": 1.16, "RPBE": 1.29, "optB86b-vdW": 1.11}, {"member": "VSi₂"}, {"member": "CoSi"}, {"member": "CoSi₂", "note": "In its lowest form the guest has taken a host atom's site, and pushed that atom out.", "r²SCAN": 1.52, "PBEsol": 1.43, "RPBE": 1.6, "optB86b-vdW": 1.63}, {"member": "NiSi", "note": "In its lowest form the guest has taken a host atom's site, and pushed that atom out.", "r²SCAN": 2.33, "PBEsol": 2.33, "RPBE": 2.24, "optB86b-vdW": 2.29}, {"member": "NiSi₂", "note": "In its lowest form the guest has taken a host atom's site, and pushed that atom out.", "r²SCAN": 3.84, "PBEsol": 3.34, "RPBE": 3.2, "optB86b-vdW": 3.33}, {"member": "Ni₂Si", "note": "In its lowest form the guest has taken a host atom's site, and pushed that atom out.", "r²SCAN": 3.81, "PBEsol": 3.81, "RPBE": 3.48, "optB86b-vdW": 3.63}, {"member": "Ni₃Si", "note": "In its lowest form the guest has taken a host atom's site, and pushed that atom out.", "r²SCAN": 3.93, "PBEsol": 3.89, "RPBE": 3.42, "optB86b-vdW": 3.54}, {"member": "ZrSi₂", "r²SCAN": 2.05, "PBEsol": 2.1, "RPBE": 2.17, "optB86b-vdW": 2.15}, {"member": "NbSi₂", "r²SCAN": 3.24, "PBEsol": 3.34, "RPBE": 3.41, "optB86b-vdW": 3.26}, {"member": "MoSi₂", "note": "Its own record lists a doubt.", "r²SCAN": 4.66, "PBEsol": 4.64, "RPBE": 4.69, "optB86b-vdW": 4.51}, {"member": "Mo₃Si", "r²SCAN": 6.07, "PBEsol": 5.99, "RPBE": 5.76, "optB86b-vdW": 5.8}, {"member": "CsCl-type RuSi", "note": "In its lowest form the guest has taken a host atom's site, and pushed that atom out.", "r²SCAN": 6.58, "PBEsol": 6.67, "RPBE": 6.08, "optB86b-vdW": 6.15}, {"member": "RhSi", "r²SCAN": 2.47, "PBEsol": 2.63, "RPBE": 2.51, "optB86b-vdW": 2.48}, {"member": "Pd₂Si", "r²SCAN": -0.1, "PBEsol": 0.07, "RPBE": -0.09, "optB86b-vdW": 0.02}, {"member": "TaSi₂", "r²SCAN": 3.93, "PBEsol": 3.94, "RPBE": 4.0, "optB86b-vdW": 3.86}, {"member": "IrSi", "r²SCAN": 2.09, "PBEsol": 2.2, "RPBE": 2.15, "optB86b-vdW": 2.06}]}, {"quantity": "the migration barrier as an interstitial, along the easiest direction, in eV", "methods_and_checks": [{"for": ["C49 TiSi₂", "TiSi", "TiSi₂", "Ti₅Si₃", "CoSi₂", "NiSi", "NiSi₂", "Ni₂Si", "Ni₃Si", "ZrSi₂", "NbSi₂", "MoSi₂", "Mo₃Si", "CsCl-type RuSi", "RhSi", "Pd₂Si", "TaSi₂", "IrSi"], "about": "Calculated in the DFT code at 0 K, at r²SCAN's structures, which began from a learned potential's search. The other methods are single points. Interstitials' barriers in compounds haven't been checked against measurements."}, {"for": ["VSi₂", "CoSi"], "about": "The other methods are single points. Interstitials' barriers in compounds haven't been checked against measurements."}], "members": [{"member": "C49 TiSi₂", "r²SCAN": 1.61, "PBEsol": 1.61, "RPBE": 1.39, "optB86b-vdW": 1.55}, {"member": "TiSi", "r²SCAN": 2.08, "PBEsol": 2.1, "RPBE": 1.91, "optB86b-vdW": 1.98}, {"member": "TiSi₂", "r²SCAN": 0.54, "PBEsol": 0.52, "RPBE": 0.42, "optB86b-vdW": 0.48}, {"member": "Ti₅Si₃", "r²SCAN": 0.99, "PBEsol": 1.01, "RPBE": 1.03, "optB86b-vdW": 1.0}, {"member": "VSi₂"}, {"member": "CoSi"}, {"member": "CoSi₂", "note": "In its lowest form the guest has taken a host atom's site, and pushed that atom out.", "r²SCAN": 2.86, "PBEsol": 2.79, "RPBE": 2.52, "optB86b-vdW": 2.61}, {"member": "NiSi", "note": "In its lowest form the guest has taken a host atom's site, and pushed that atom out.", "r²SCAN": 1.37, "PBEsol": 1.38, "RPBE": 1.27, "optB86b-vdW": 1.35}, {"member": "NiSi₂", "note": "In its lowest form the guest has taken a host atom's site, and pushed that atom out.", "r²SCAN": 1.16, "PBEsol": 1.08, "RPBE": 1.03, "optB86b-vdW": 1.01}, {"member": "Ni₂Si", "note": "In its lowest form the guest has taken a host atom's site, and pushed that atom out.", "r²SCAN": 0.84, "PBEsol": 0.89, "RPBE": 0.75, "optB86b-vdW": 0.76}, {"member": "Ni₃Si", "note": "In its lowest form the guest has taken a host atom's site, and pushed that atom out.", "r²SCAN": 0.74, "PBEsol": 0.71, "RPBE": 0.67, "optB86b-vdW": 0.68}, {"member": "ZrSi₂", "r²SCAN": 1.53, "PBEsol": 1.54, "RPBE": 1.41, "optB86b-vdW": 1.53}, {"member": "NbSi₂", "r²SCAN": 0.79, "PBEsol": 0.76, "RPBE": 0.65, "optB86b-vdW": 0.73}, {"member": "MoSi₂", "note": "Its own record lists a doubt.", "r²SCAN": 2.4, "PBEsol": 2.47, "RPBE": 2.23, "optB86b-vdW": 2.31}, {"member": "Mo₃Si", "r²SCAN": 1.07, "PBEsol": 1.1, "RPBE": 1.08, "optB86b-vdW": 1.06}, {"member": "CsCl-type RuSi", "note": "In its lowest form the guest has taken a host atom's site, and pushed that atom out.", "r²SCAN": 0.94, "PBEsol": 0.67, "RPBE": 0.9, "optB86b-vdW": 0.78}, {"member": "RhSi", "r²SCAN": 0.32, "PBEsol": 0.31, "RPBE": 0.24, "optB86b-vdW": 0.31}, {"member": "Pd₂Si", "note": "Its own record lists a doubt.", "PBEsol": 3.52, "RPBE": 3.2, "optB86b-vdW": 3.32}, {"member": "TaSi₂", "r²SCAN": 0.85, "PBEsol": 0.8, "RPBE": 0.69, "optB86b-vdW": 0.77}, {"member": "IrSi", "r²SCAN": 0.4, "PBEsol": 0.27, "RPBE": 0.27, "optB86b-vdW": 0.37}]}]}